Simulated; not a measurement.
{"reaction": "Ru(acac)2(CO)2 + N2H4 → Ru(NH2NH)(acac)(CO)2 + Hacac", "what": "Protolysis in the gas: the NH2NH of N2H4 takes the place of acac on Ru, and that leaves with its H.", "abbreviations": {"Hacac": "acetylacetone (enol), C5H8O2", "acac": "acetylacetonate, C5H7O2"}, "about": "One reaction of two uncharged molecules in the gas. The first is a precursor for atomic layer or chemical vapour deposition, a fragment of one or the product of its earlier exchanges, and the other a co-reactant, etchant, by-product or radical that it may meet. Such reactions run where doses overlap, and are only analogues of those on a surface. The reaction was listed by rule, so the same pair may react faster in another way, and its molecules may never have been made. Each is taken as a monomer, though some, such as BH3 and many of Al's, dimerise. Formulas show which atoms are joined, and no multiple bonds.", "method": {"program": "PySCF 2.15.1, in Gaussian basis sets with density fitting. Elements beyond Kr have scalar-relativistic core potentials, and lighter ones no relativity.", "search": "The learned potential OrbMol-v2 searched each molecule's shapes, conformers and spins. It sought the path from random guesses with the bonds half made, and by drawing the free molecules together, and followed each saddle down on both sides. Isomers of one complex are taken to interconvert freely.", "structures": "The lowest few forms of each molecule and the lowest path's saddles were relaxed in ωB97X-D3(BJ), in def2-TZVP with def2-SVP on C and H. So were that path's intermediates, and the reactants' complex and the deepest one where the potential binds them by over 34 kJ/mol, in one whole spin. That functional also gave the harmonic vibrations (by finite differences), the dipoles, the Mayer bond orders and the Hirshfeld charges, whose free atoms are spherical, spin-restricted Hartree–Fock ones.", "energies": "Single points on those structures in def2-TZVPD, with no counterpoise correction. ωB97M-V is the main method, and each molecule has the spin that is lowest in it. Open shells are unrestricted, and so is a singlet saddle, pair's complex or molecule with a partly filled d shell, where ωB97X-D3(BJ) finds that lower. Those states were tested for stability only in that functional, from which the others start. The d⁰ molecules of Cr, Ru and Os were tested too, unless a doubt says otherwise, but are taken as open shells only where all four functionals prefer that by 8 kJ/mol or more, since exact exchange favours it. Other singlet molecules are restricted and untested. r²SCAN has no exact exchange, and usually puts barriers too low. Spin–orbit coupling is left out, but for the levels of free O, OH and halogen atoms, which are from separate first-order PBE0 runs in our DFT code.", "thermal_terms": "Ideal gases at 1 bar, of rigid rotors with unscaled harmonic vibrations, each in one conformer. The entropy of modes under about 100 cm⁻¹ is damped by Grimme's formula. All the methods share these terms.", "rates": "Transition-state theory from the free reactants over each saddle, with Eckart's tunnelling. That is in series with their meeting, as hard spheres 5 Å across, and with the products' parting, by detailed balance with such a meeting (or for a single product, with its falling apart at kT/h). They're forward rates, in the limit of high pressure, with any complex in a steady state. An error of 10 kJ/mol changes one eightfold at 300 °C. The shared entropies' error can be tenfold too, and isn't in the spread."}, "known_errors": ["Against measurements on small molecules, ωB97M-V missed three of our five marks. Its reaction enthalpies are off by 7 kJ/mol on average (8%) in 27 cases with no transition metal, which passed, and by 20 (24%) in 14 with one, which missed. Its 16 rates of abstraction are off threefold on average, which passed. Its 12 other rates are off twentyfold, and their changes between like cases by 106%, which missed. The worst are its only two of transition metals: Ti(NMe2)4 with NH3 is ten million times too slow, for no known reason, and Fe(CO)4 with H2, which changes spin, 20,000 times too fast. Its 20 activation energies are off by 7 kJ/mol (42%), which missed. In that order CCSD(T), which lacks that Ti case, is off by 6%, 16%, elevenfold, eightfold and 21%. Four more cases have no calculated rate. Nearly all the rates are of silanes and germanes, and none is of Mo, W, Ru, Rh or Ir, nor of an exchange between centres, a silylation, an addition to an oxo or a transfer of O.", "In 47 random cases with a rate, most of them small, a separate search from other random starts gave one over ten times higher in 1 (2%), by 300,000 times, and over ten times lower in 2.", "DFT refines only the potential's lowest saddle for a stage, unless that fails. "], "molecules": {"Ru(acac)2(CO)2": {"spin": "singlet", "reacting_bonds": ["Ru–O 2.05 Å, order 0.52; summed over that group's 2 donor atoms, 0.96"], "charges_e": ["Ru +0.45"], "dipole_D": 2.99, "symmetry_number": 2}, "N2H4": {"spin": "singlet", "reacting_bonds": ["H–N 1.02 Å, order 0.99"], "dipole_D": 2.04, "symmetry_number": 2}, "Ru(NH2NH)(acac)(CO)2": {"spin": "singlet", "reacting_bonds": ["Ru–N 2.03 Å, order 0.81; summed over that group's 2 donor atoms, 1.25"], "charges_e": ["Ru +0.39"], "dipole_D": 4.76, "symmetry_number": 1}, "Hacac": {"spin": "singlet", "reacting_bonds": ["H–O 1.01 Å, order 0.86"], "dipole_D": 3.23, "symmetry_number": 1}}, "reaction_enthalpy_at_298_K_kJ_mol": {"ωB97M-V": 70.7, "PW6B95-D3(BJ)": 62.0, "PBE0-D3(BJ)": 56.5, "r²SCAN-D4": 58.6, "range": "14.2 kJ/mol, 23% of their mean size", "signs": "agree"}, "of_which_zero_point_kJ_mol": 1.2, "reaction_entropy_at_298_K_J_mol_K": 26.0, "ωB97M-V_reaction_free_energy_at_1_bar_kJ_mol": {"100 °C": 60.4, "200 °C": 57.0, "300 °C": 53.5, "400 °C": 49.9}, "paths": [{"whole_spin": "singlet", "tries": 324, "path": "The lowest found. A lower one may exist.", "stages": [{"saddle_between": "the reactants' complex and the products' complex, by descents on the potential, whose saddle is like this one", "imaginary_mode_cm-1": "102i", "enthalpy_over_the_free_reactants_at_298_K_kJ_mol": {"ωB97M-V": 82.2, "PW6B95-D3(BJ)": 84.4, "PBE0-D3(BJ)": 82.6, "r²SCAN-D4": 75.8, "range": "8.6 kJ/mol, 11% of their mean size", "signs": "agree"}, "of_which_zero_point_kJ_mol": 1.8, "entropy_at_298_K_J_mol_K": -175.4, "parting": ["Ru–O 2.08 Å, order 0.37", "H–N 2.43 Å, order 0.03"], "forming": ["Ru–N 2.05 Å, order 0.78", "H–O 0.99 Å, order 0.87"], "charge_on_the_first_reactants_atoms_e": 0.13, "structure_Å": "Ru 0.00 0.00 0.00; C 0.07 2.34 3.68; H -0.09 3.41 3.89; H 1.05 2.03 4.08; H -0.70 1.75 4.20; C 0.01 2.02 2.20; O 0.23 0.81 1.91; C -0.27 3.06 1.29; H -0.41 4.05 1.70; C -0.39 2.93 -0.11; C -0.67 4.16 -0.93; H 0.12 4.28 -1.68; H -0.74 5.07 -0.32; H -1.62 4.02 -1.48; O -0.28 1.86 -0.80; C -0.31 -3.61 -0.31; H -0.29 -4.70 -0.17; H -1.19 -3.35 -0.92; H 0.59 -3.28 -0.83; C -0.46 -2.89 1.00; O -0.03 -1.73 1.15; C -1.12 -3.53 2.11; H -1.32 -4.60 2.06; C -1.60 -2.83 3.18; C -2.30 -3.49 4.33; H -1.77 -3.26 5.26; H -3.32 -3.08 4.42; H -2.35 -4.58 4.20; O -1.53 -1.52 3.33; C 1.92 0.07 -0.29; O 3.04 0.12 -0.47; C -0.32 -0.72 -1.68; O -0.54 -1.13 -2.72; N -1.98 -0.03 0.52; H -1.14 -1.08 2.54; H -2.44 0.83 0.23; N -2.73 -1.15 0.00; H -3.53 -1.31 0.61; H -3.10 -0.95 -0.93"}], "lowest_complexes_found": [{"what": "the reactants' complex", "enthalpy_over_the_free_reactants_at_298_K_kJ_mol": {"ωB97M-V": -29.5, "PW6B95-D3(BJ)": -26.9, "PBE0-D3(BJ)": -32.9, "r²SCAN-D4": -33.8, "range": "6.9 kJ/mol, 22% of their mean size", "signs": "agree"}, "entropy_at_298_K_J_mol_K": -158.5, "parting": ["Ru–O 2.08 Å, order 0.43", "H–N 1.03 Å, order 0.93"], "forming": ["Ru–N 2.09 Å, order 0.64; summed over that group's 2 donor atoms, 0.70", "H–O 1.71 Å, order 0.09"], "charge_on_the_first_reactants_atoms_e": -0.16}]}], "rates": {"°C": [100, 200, 300, 400], "log10_rate_constant_cm3_per_molecule_and_s": {"ωB97M-V": [-27.1, -24.5, -22.7, -21.4], "PW6B95-D3(BJ)": [-27.4, -24.7, -22.9, -21.6], "PBE0-D3(BJ)": [-27.1, -24.5, -22.7, -21.5], "r²SCAN-D4": [-26.2, -23.7, -22.1, -20.9], "range": [1.2, 1.0, 0.8, 0.7]}, "ωB97M-V_log10_chance_per_collision": [-17.7, -15.1, -13.4, -12.2], "ωB97M-V_limited_at_300_°C_by": "a saddle", "ωB97M-V_tunnelling_factor_at_the_highest_saddle": [1.0, 1.0, 1.0, 1.0]}, "run_times": ["search over shapes, conformers and spins, with the learned potential OrbMol-v2 (33 atoms): 311 s on 16 vCPUs (AMD EPYC).", "ωB97X-D3(BJ) relaxations and vibrations, and single points in four functionals, in PySCF (33 atoms): 7,561 s on 32 vCPUs (AMD EPYC).", "search over shapes, conformers and spins, with the learned potential OrbMol-v2, 3 runs (6 to 24 atoms): 16 to 181 s each on 4 vCPUs (AMD EPYC).", "ωB97X-D3(BJ) relaxations and vibrations, and single points in four functionals, in PySCF (6 atoms): 35 s on 4 vCPUs (AMD EPYC).", "ωB97X-D3(BJ) relaxations and vibrations, and single points in four functionals, in PySCF (24 atoms): 4,351 s on 16 vCPUs (AMD EPYC).", "ωB97X-D3(BJ) relaxations and vibrations, and single points in four functionals, in PySCF (15 atoms): 399 s on 8 vCPUs (AMD EPYC).", "search for a reaction's path, with the learned potential OrbMol-v2, 3 runs (39 atoms): 1,980 to 5,086 s each on 16 vCPUs (AMD EPYC, Intel Xeon).", "ωB97X-D3(BJ) saddle search and vibrations, and single points in four functionals, in PySCF (39 atoms): 9,259 s on 32 vCPUs (AMD EPYC).", "ωB97X-D3(BJ) relaxation of a complex, its vibrations, and single points in four functionals, in PySCF (39 atoms): 13,552 s on 32 vCPUs (Intel Xeon)."]}